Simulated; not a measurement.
{"series": "Ideal strengths of zinc-blende AlN", "what_changes": "the load", "about": "These values are gathered from the members' own records, and the series may have further members that aren't given here. A pair of members is compared in the methods that have both. The methods disagree on it if two put it in opposite orders, each by more than any stated margin, and it's otherwise too close to tell if one is within that margin. Signs are counted likewise. A percentage is null where the mean size is within the margin. Agreement between methods doesn't show that they're right.", "quantities": [{"quantity": "the peak stress, in GPa", "methods_and_checks": [{"for": ["tension along [1 0 0]", "tension along [1 1 0]", "tension along [1 1 1]"], "about": "The ideal strength is the first peak of the true stress against the engineering strain, along a path that keeps the cell's periodicity and the symmetry that the load leaves. It is an upper bound for a crystal with no defects, and real ones usually fail far below it. Each functional followed its own path in VASP 6.6.1 (a patched build), but any value of HSE06's is an estimate from a single point. On the cases calculated so far, the main method missed its check against published measurements, most of them taken from abstracts or at second hand: the limit in tension should be at least the strength of the best whiskers, nanowires and sheets, and was 2.4 times that at the median of 31 axes. But it was over 10% below in 5, mostly fcc metals along [1 1 0], whose measurements are themselves doubtful. Over all, the order was right in 84% of the pairs whose measurements differ by over 30%."}, {"for": ["shear on (1 1 1) along [-1 -1 2]", "shear on (1 1 1) along [1 -1 0]", "shear on (1 1 1) along [1 1 -2]"], "about": "The ideal strength is the first peak of the true stress against the engineering strain, along a path that keeps the cell's periodicity and the symmetry that the load leaves. It is an upper bound for a crystal with no defects, and real ones usually fail far below it. Each functional followed its own path in VASP 6.6.1 (a patched build), but any value of HSE06's is an estimate from a single point. On the cases calculated so far, the main method missed its check against published measurements, most of them taken from abstracts or at second hand: a crystal's lowest limit in shear differed from the stress at an indenter's first pop-in by 38% (1.9 GPa) at the median of 22 crystals, and was the higher in 12, and the order was right in 83% of the pairs whose measurements differ by over 30%."}], "members": [{"member": "tension along [1 0 0]", "note": "In r²SCAN the path becomes unstable at about 21.0% strain and 59.6 GPa, which is 61% of its highest stress, by a long elastic wave that runs along about (0.7, -0.7, 0) in x, y and z and moves the atoms along (0.7, 0.7, 0). Beyond that the crystal would leave this path. It may fail there, or turn into a less symmetric form that carries more, which wasn't followed.", "r2SCAN": 98.5, "PBEsol": 90.6, "RPBE": 83.0, "HSE06": 100.3}, {"member": "tension along [1 1 0]", "r2SCAN": 33.0, "PBEsol": 26.9, "RPBE": 30.0, "HSE06": 31.2}, {"member": "tension along [1 1 1]", "r2SCAN": 43.2, "PBEsol": 41.6, "RPBE": 36.0, "HSE06": 43.0}, {"member": "shear on (1 1 1) along [-1 -1 2]", "note": "In r²SCAN the path becomes unstable at about 18.6% strain and 23.7 GPa, which is 63% of its highest stress, by a long elastic wave that runs along about (-0.5, 0, 0.9) in x, y and z and moves the atoms along (0, -1, 0). Beyond that the crystal would leave this path. It may fail there, or turn into a less symmetric form that carries more, which wasn't followed.", "r2SCAN": 37.4, "PBEsol": 32.6, "RPBE": 32.7, "HSE06": 36.6}, {"member": "shear on (1 1 1) along [1 -1 0]", "r2SCAN": 15.0, "PBEsol": 12.1, "RPBE": 13.7, "HSE06": 14.3}, {"member": "shear on (1 1 1) along [1 1 -2]", "r2SCAN": 13.2, "PBEsol": 10.5, "RPBE": 12.1, "HSE06": 12.4}], "agreement": {"margin": 0.2, "all methods": {"on_each_member's_sign": {"agree": 6, "disagree": 0}, "on_each_pair's_order": {"agree": 15, "disagree": 0}}, "PBEsol against r2SCAN": {"on_each_member's_sign": {"agree": 6, "disagree": 0}, "on_each_pair's_order": {"agree": 15, "disagree": 0}, "mean_difference": -4.33, "mean_absolute_difference_as_percent_of_the_mean_size": 10.8, "mean_absolute_difference_in_changes_between_members_as_percent_of_their_mean_size": 8.5}, "RPBE against r2SCAN": {"on_each_member's_sign": {"agree": 6, "disagree": 0}, "on_each_pair's_order": {"agree": 15, "disagree": 0}, "mean_difference": -5.47, "mean_absolute_difference_as_percent_of_the_mean_size": 13.6, "mean_absolute_difference_in_changes_between_members_as_percent_of_their_mean_size": 17.7}, "HSE06 against r2SCAN": {"on_each_member's_sign": {"agree": 6, "disagree": 0}, "on_each_pair's_order": {"agree": 15, "disagree": 0}, "mean_difference": -0.417, "mean_absolute_difference_as_percent_of_the_mean_size": 2.5, "mean_absolute_difference_in_changes_between_members_as_percent_of_their_mean_size": 3.9}}}, {"quantity": "the strain at the peak, in per cent", "methods_and_checks": [{"for": ["tension along [1 0 0]", "tension along [1 1 0]", "tension along [1 1 1]"], "about": "The ideal strength is the first peak of the true stress against the engineering strain, along a path that keeps the cell's periodicity and the symmetry that the load leaves. It is an upper bound for a crystal with no defects, and real ones usually fail far below it. Each functional followed its own path in VASP 6.6.1 (a patched build), but any value of HSE06's is an estimate from a single point. On the cases calculated so far, the main method missed its check against published measurements, most of them taken from abstracts or at second hand: the limit in tension should be at least the strength of the best whiskers, nanowires and sheets, and was 2.4 times that at the median of 31 axes. But it was over 10% below in 5, mostly fcc metals along [1 1 0], whose measurements are themselves doubtful. Over all, the order was right in 84% of the pairs whose measurements differ by over 30%."}, {"for": ["shear on (1 1 1) along [-1 -1 2]", "shear on (1 1 1) along [1 -1 0]", "shear on (1 1 1) along [1 1 -2]"], "about": "The ideal strength is the first peak of the true stress against the engineering strain, along a path that keeps the cell's periodicity and the symmetry that the load leaves. It is an upper bound for a crystal with no defects, and real ones usually fail far below it. Each functional followed its own path in VASP 6.6.1 (a patched build), but any value of HSE06's is an estimate from a single point. On the cases calculated so far, the main method missed its check against published measurements, most of them taken from abstracts or at second hand: a crystal's lowest limit in shear differed from the stress at an indenter's first pop-in by 38% (1.9 GPa) at the median of 22 crystals, and was the higher in 12, and the order was right in 83% of the pairs whose measurements differ by over 30%."}], "members": [{"member": "tension along [1 0 0]", "note": "In r²SCAN the path becomes unstable at about 21.0% strain and 59.6 GPa, which is 61% of its highest stress, by a long elastic wave that runs along about (0.7, -0.7, 0) in x, y and z and moves the atoms along (0.7, 0.7, 0). Beyond that the crystal would leave this path. It may fail there, or turn into a less symmetric form that carries more, which wasn't followed.", "r2SCAN": 45.0, "PBEsol": 45.0, "RPBE": 45.0}, {"member": "tension along [1 1 0]", "r2SCAN": 18.6, "PBEsol": 17.5, "RPBE": 19.3}, {"member": "tension along [1 1 1]", "r2SCAN": 15.0, "PBEsol": 15.0, "RPBE": 13.8}, {"member": "shear on (1 1 1) along [-1 -1 2]", "note": "In r²SCAN the path becomes unstable at about 18.6% strain and 23.7 GPa, which is 63% of its highest stress, by a long elastic wave that runs along about (-0.5, 0, 0.9) in x, y and z and moves the atoms along (0, -1, 0). Beyond that the crystal would leave this path. It may fail there, or turn into a less symmetric form that carries more, which wasn't followed.", "r2SCAN": 35.0, "PBEsol": 35.0, "RPBE": 35.0}, {"member": "shear on (1 1 1) along [1 -1 0]", "r2SCAN": 30.2, "PBEsol": 28.0, "RPBE": 31.5}, {"member": "shear on (1 1 1) along [1 1 -2]", "r2SCAN": 35.0, "PBEsol": 35.0, "RPBE": 36.8}], "agreement": {"margin": 2.0, "all methods": {"on_each_member's_sign": {"agree": 6, "disagree": 0}, "on_each_pair's_order": {"agree": 14, "disagree": 0, "too_close_to_tell": 1}}, "PBEsol against r2SCAN": {"on_each_member's_sign": {"agree": 6, "disagree": 0}, "on_each_pair's_order": {"agree": 14, "disagree": 0, "too_close_to_tell": 1}, "mean_difference": -0.55, "mean_absolute_difference_as_percent_of_the_mean_size": 1.8, "mean_absolute_difference_in_changes_between_members_as_percent_of_their_mean_size": 7.0}, "RPBE against r2SCAN": {"on_each_member's_sign": {"agree": 6, "disagree": 0}, "on_each_pair's_order": {"agree": 14, "disagree": 0, "too_close_to_tell": 1}, "mean_difference": 0.433, "mean_absolute_difference_as_percent_of_the_mean_size": 2.8, "mean_absolute_difference_in_changes_between_members_as_percent_of_their_mean_size": 9.6}}}]}